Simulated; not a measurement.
{"formula": "YPtAsO", "space_group": "P4/nmm", "property": "plasma frequency and Fermi velocity", "method": {"name": "r²SCAN", "program": "The DFT code and BoltzTraP2 26.3.1", "known_error": "In our tests on 28 metals, its plasma frequencies missed the measured ones by 13% in the median and were mostly too high, most of all in the magnets Fe and FeSn, at 1.7 and 2.6 times the measured."}, "notes": ["BoltzTraP2 interpolated the bands from 936 irreducible k-points. The sums over the Fermi surface are at 300 K, without spin–orbit coupling. The plasma frequency is Drude's, unscreened. All electrons are taken to have one mean free path λ, which isn't calculated. Correlations that make electrons heavier are left out."], "values": {"plasma_frequency_eV": 4.08, "rms_fermi_velocity_1e5_m_per_s": 5.41, "resistivity_times_mean_free_path_1e-16_ohm_m2": 16.3, "lowest_plasma_frequency_eV": 0.76, "highest_plasma_frequency_eV": 4.97, "resistivity_times_mean_free_path_along_best_axis_1e-16_ohm_m2": 11.0, "resistivity_times_mean_free_path_along_worst_axis_1e-16_ohm_m2": 414}, "structure": {"origin_choice": 2, "cell": {"a": 4.128, "c": 7.922}, "sites": [["Y", "2c", 0.25, 0.25, 0.3744], ["Pt", "2a", 0.75, 0.25, 0], ["As", "2c", 0.25, 0.25, 0.824], ["O", "2b", 0.75, 0.25, 0.5]], "relaxed_in": "r²SCAN", "starting_structure": "a guess, made by putting other elements into a known structure and scaling its cell"}, "ground_state": {"method": "r²SCAN", "program": "dft", "energy_above_hull_meV_per_atom": 190, "magnetic_order": "none"}, "notes_on_the_results": {"notes": ["The plasma frequency is 4.97 eV in the ab plane and 0.76 along c, with a root mean square of 4.08. On their own k-mesh, these sums have 0.37 states per eV and atom at the Fermi level.", "The resistivity times λ is 11.0 × 10⁻¹⁶ Ω m² in the ab plane and 414 along c, with a harmonic mean of 16.3."]}, "run_times": {"this_property": ["r²SCAN single point with band energies, 2 runs (8 atoms, 384 k-points): 14 s (bands at 65 k-points) and 14 s (bands at 147 k-points) on 4 vCPUs (AMD EPYC).", "r²SCAN single point with band energies, 5 runs (8 atoms, 384 k-points): from 7 s (bands at 354 k-points) to 14 s (bands at 936 k-points) on 16 vCPUs (AMD EPYC), summing to 50 s.", "BoltzTraP2, band interpolation and Boltzmann transport, 4 runs (8 atoms, 4 bands): from 3 s (65 irreducible k-points) to 9 s (936 irreducible k-points) on 4 vCPUs (AMD EPYC), summing to 21 s.", "Together these used 17 vCPU-minutes."]}}